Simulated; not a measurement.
{"property": "ideal tensile strength", "host": "InP", "host_structure": "zinc-blende", "load": "tension along [1 1 1]", "guest": "B on 1 of 8 In sites", "cell": "In7BP8", "series": ["The ideal strength of zinc-blende InP in tension along [1 1 1], with a guest on 1 of 8 In sites", "The ideal strength of zinc-blende InP in tension along [1 1 1], by its share of B on In sites"], "definition": "The crystal is stretched along [1 1 1], which is z, with its atoms and the other five stresses relaxed. The x axis is along [1 -1 0]. The guests form an ordered, neutral superlattice, whether or not so much would dissolve. Its planes of guests can set the peak, so a random solution's strength may be quite different. The ideal strength is the first peak of the true stress against the engineering strain, along a path that keeps the cell's periodicity and the symmetry that the load leaves. It is an upper bound for a crystal with no defects, and real ones usually fail far below it. But where a guest's first peak comes at under 65% of the strain of the pure host's, its path is followed on, and a clearly higher peak is given in its place, unless the cell keeps a strain of over 5% along the load, or a change in energy of over 0.2 eV, once it's unloaded from there.", "method": "r²SCAN, PBEsol and RPBE each relaxed the crystal and followed its own path, in VASP 6.6.1 (a patched build), in a cell of 16 atoms with 216 k-points and Gaussian smearing of 0.1 eV. All values are from plane waves to 600 eV and the PAW datasets In_d_GW, B_GW and P_h. Stresses were corrected for the basis's Pulay stress. An optimiser of ours relaxed whatever the load's symmetry leaves free, until what was left should change the stress by about 1% or 0.02 GPa, though a point, even the peak, can be some 6% high where the crystal is about to give way. The highest point was then nudged, within that symmetry, and relaxed again more tightly. A fall of under 2% or 0.1 GPa isn't counted as a peak. The peak is the highest calculated point, so its strain can be off by half a step, and its stress can be about 2% low. HSE06 is a single point at r²SCAN's peak, on 8 k-points. Its stress is the slope of its energy along that path, with r²SCAN's change to the finer mesh added, so it only estimates its own peak. The runs had no spin, and at the highest stress a start from parallel moments found no lower state. With no load, the cell was also relaxed from a shake, which found nothing over 0.015 eV lower. It was then relaxed with each unlike bond of the guest pulled open by 1 Å, which found nothing over 0.01 eV lower. The pure host's path, on its own usual k-mesh, was tested near its highest stress, and further back if it was unstable there. The test took the phonons by finite displacements (Phonopy), at the 16 wavevectors of a supercell of 32 atoms with 54 k-points, and long waves in every direction from the elastic constants under that stress. It misses instabilities at other wavevectors, and any that has healed by that strain. Wavevectors are in the conventional cell's reciprocal vectors. Gaps are those on the k-mesh. There is no spin–orbit coupling, zero-point motion or temperature.", "known_errors": "Values of this sort haven't been checked against measurements. In a sample of cases, a finer k-mesh with less smearing moved most peaks by under 1%, but several metals' by up to 7%. Where a curve pauses, the mesh can also decide whether that pause counts as the first peak, and so change the value severalfold. Single points in a second code, our DFT code, on the same structures gave most peak stresses within 2%, and all over 1 GPa within 6%. Where PBEsol's peak was estimated in the same way as HSE06's, as a test, it missed that functional's own by 1% at the median, but by over 10% in a few cases. ", "doubts": ["Some of these results are doubtful; see the notes after them."], "peak_stress_GPa": {"r2SCAN": 10.8, "PBEsol": 10.7, "RPBE": 7.8, "HSE06": 10.8}, "agreement": "The methods span 3 GPa, or 30% of their mean size.", "strain_at_the_peak_percent": {"r2SCAN": 21.4, "PBEsol": 21.9, "RPBE": 19.7}, "how_the_path_ends": {"r2SCAN": "The stress has a first peak of 5.13 GPa at a strain of 5.0%, where the guest probably rearranges, and then climbs higher. The stress passes through a smooth peak. Unloaded from the later peak, the cell returns to its unstrained shape and energy.", "PBEsol": "The stress has a first peak of 6.57 GPa at a strain of 6.6%, where the guest probably rearranges, and then climbs higher. The stress passes through a smooth peak. Unloaded from the later peak, the cell returns to its unstrained shape and energy.", "RPBE": "The stress has a first peak of 3.93 GPa at a strain of 4.4%, where the guest probably rearranges, and then climbs higher. The stress passes through a smooth peak. Unloaded from the later peak, the cell returns to its unstrained shape and energy."}, "earlier_instability": "Whether a distortion that the path forbids sets in earlier wasn't tested. In r²SCAN, in the pure host, no tested phonon or long wave is clearly unstable at a strain of 15.0%, where the stress is 99% of its highest.", "pure_host_peak_stress_on_the_same_k_points_GPa": {"r2SCAN": 12.6, "PBEsol": 12.5, "RPBE": 9.3}, "change_from_the_pure_host_percent": {"r2SCAN": -13.9, "PBEsol": -14.7, "RPBE": -16.1}, "agreement_on_the_change": "The methods agree on the sign. They span 2.2 percentage points, or 15% of their mean size.", "unstrained_crystal": {"space_group": "F-43m (216)", "conventional_cell_to_which_the_indices_refer_as_a_mean_over_the_supercell": {"r2SCAN": {"a_ang": 5.747}, "PBEsol": {"a_ang": 5.716}, "RPBE": {"a_ang": 5.847}}, "volume_that_the_guest_adds_good_to_about_1_r2SCAN_ang3": -32.6, "structure_r2SCAN": {"cell_ang": [[-4.063, -2.346, 6.636], [4.063, -2.346, 6.636], [0.0, 4.692, 6.636]], "atoms_ang": ["P 0.000 0.000 2.149", "In 0.000 2.334 3.326", "P 0.000 2.666 5.919", "In 2.021 -1.167 3.326", "P 2.309 -1.333 5.919", "In 2.021 1.167 6.627", "P 2.030 1.172 9.124", "In -2.021 -1.167 3.326", "P -2.309 -1.333 5.919", "In -2.021 1.167 6.627", "P -2.030 1.172 9.124", "In 0.000 -2.334 6.627", "P 0.000 -2.344 9.124", "In 0.000 0.000 9.953", "P 0.000 0.000 12.440", "B 0.000 0.000 0.000"]}}, "path_r2SCAN": {"columns": ["strain_percent", "stress_GPa", "energy_meV_per_atom", "volume_change_percent", "strain_along_x_percent", "strain_along_y_percent", "the_B–P_bond_that_stretches_most_ang", "gap_eV"], "rows": ["0.0 | 0.0 | 0.0 | 0.0 | 0.0 | 0.0 | 2.149 | 0.42", "1.0 | 1.19 | 0.9 | 0.6 | -0.2 | -0.2 | 2.171 | 0.38", "2.5 | 2.89 | 5.4 | 1.4 | -0.5 | -0.5 | 2.219 | 0.32", "3.8 | 4.2 | 11.9 | 2.1 | -0.8 | -0.8 | 2.278 | 0.27", "4.4 | 4.76 | 16.0 | 2.5 | -0.9 | -0.9 | 2.326 | 0.26", "5.0 | 5.13 | 20.6 | 2.9 | -1.0 | -1.0 | 2.414 | 0.26", "5.3 | 2.83 | 21.7 | 3.4 | -0.9 | -0.9 | 2.987 | 0.67", "7.8 | 4.38 | 34.6 | 5.2 | -1.2 | -1.2 | 3.279 | 0.5", "10.3 | 6.22 | 53.7 | 7.0 | -1.5 | -1.5 | 3.468 | 0.31", "12.8 | 7.85 | 79.1 | 9.0 | -1.7 | -1.7 | 3.655 | 0.1", "15.3 | 9.22 | 109.8 | 10.9 | -1.9 | -1.9 | 3.818 | 0.0", "17.8 | 10.3 | 144.7 | 12.9 | -2.1 | -2.1 | 3.939 | 0.0", "20.3 | 10.8 | 182.2 | 15.1 | -2.2 | -2.2 | 4.092 | 0.0", "21.4 | 10.8 | 198.4 | 16.1 | -2.2 | -2.2 | 4.154 | 0.0", "22.8 | 10.8 | 220.6 | 17.6 | -2.2 | -2.2 | 4.243 | 0.0", "25.3 | 9.99 | 257.4 | 20.2 | -2.1 | -2.1 | 4.384 | 0.0"]}, "path_PBEsol_strain_percent_and_stress_GPa": "0.0 0.0; 1.0 1.11; 2.5 2.77; 3.8 4.1; 4.4 4.72; 5.0 5.37; 6.2 6.43; 6.6 6.57; 6.9 4.35; 9.4 5.64; 11.9 7.14; 14.4 8.46; 16.9 9.56; 19.4 10.4; 21.9 10.7; 24.4 10.4", "path_RPBE_strain_percent_and_stress_GPa": "0.0 0.0; 1.0 1.0; 1.75 1.74; 2.1 2.09; 2.5 2.45; 3.1 2.98; 3.8 3.52; 4.4 3.93; 4.7 1.26; 7.2 2.74; 9.7 4.27; 12.2 5.59; 14.7 6.67; 17.2 7.47; 19.7 7.8; 22.2 7.66; 24.7 6.94", "at_the_highest_stress_r2SCAN": {"space_group": "R3m (160)", "stresses_xx_yy_zz_yz_xz_xy_GPa_tension_positive": [-0.01, -0.01, 10.8, 0.0, 0.0, 0.0], "bonds_in_the_cell_with_their_lengths_unstrained_and_here_ang": ["1 B–P: 2.15 to 4.15", "1 In–P: 2.49 to 3.03", "3 In–P: 2.50 to 2.91", "3 In–P: 2.61 to 2.91", "6 In–P: 2.61 to 2.70", "6 In–P: 2.50 to 2.57", "3 In–P: 2.49 to 2.52", "3 In–P: 2.50 to 2.53", "3 In–P: 2.61 to 2.46", "3 B–P: 2.15 to 1.99"], "structure": {"cell_ang": [[-3.975, -2.295, 8.054], [3.975, -2.295, 8.054], [0.0, 4.59, 8.054]], "atoms_ang": ["P 0.000 0.000 3.428", "In 0.000 2.331 4.212", "P 0.000 2.616 7.112", "In 2.019 -1.166 4.212", "P 2.266 -1.308 7.112", "In 2.069 1.194 8.102", "P 2.048 1.182 11.008", "In -2.019 -1.166 4.212", "P -2.266 -1.308 7.112", "In -2.069 1.194 8.102", "P -2.048 1.182 11.008", "In 0.000 -2.389 8.102", "P 0.000 -2.364 11.008", "In 0.000 0.000 11.885", "P 0.000 0.000 14.914", "B 0.000 0.000 -0.726"]}}, "gaps_there_on_HSE06's_mesh_eV": {"HSE06": 0.0, "r2SCAN": 0.0}, "notes_on_the_results": {"doubts": ["HSE06's estimate is rough, since on its coarser k-mesh the same estimate of r²SCAN's own stress is 5% off.", "In r²SCAN the structure changes abruptly, or the stress dips, just past 5.0% strain and 5.13 GPa, so its highest stress may be another form's.", "In PBEsol the structure changes abruptly, or the stress dips, just past 6.6% strain and 6.57 GPa, so its highest stress may be another form's.", "In RPBE the structure changes abruptly, or the stress dips, just past 4.4% strain and 3.93 GPa, so its highest stress may be another form's."]}, "run_times": ["r²SCAN relaxation of the crystal, in VASP, 2 runs (2 atoms): 41 to 186 s each on 16 vCPUs (AMD EPYC, Intel Xeon).", "r²SCAN relaxations of the crystal with its guest, in VASP (16 atoms): 1,438 s on 32 vCPUs (AMD EPYC).", "r²SCAN relaxation of the crystal, in VASP, 3 runs (16 atoms): 1,782 to 4,033 s each on 32 vCPUs (AMD EPYC, Intel Xeon).", "r²SCAN relaxations along the path, in VASP, 10 runs (16 atoms): 600 to 2,282 s each on 32 vCPUs (AMD EPYC).", "r²SCAN relaxations along the path, in VASP, 3 runs (2 atoms): 285 to 1,299 s each on 16 vCPUs (AMD EPYC).", "r²SCAN phonons and stiffness of the unstrained crystal, in VASP (32 atoms): 2,566 s on 32 vCPUs (AMD EPYC).", "r²SCAN phonons and stiffness of the strained crystal, in VASP (32 atoms): 4,723 s on 32 vCPUs (AMD EPYC).", "r²SCAN single point at the peak, and a trial of moments, in VASP (16 atoms): 719 s on 32 vCPUs (AMD EPYC).", "HSE06 single point at the peak, in VASP (16 atoms): 1,299 s on 32 vCPUs (Intel Xeon).", "r²SCAN single point at the peak, in VASP (16 atoms): 86 s on 32 vCPUs (AMD EPYC).", "PBEsol relaxation of the crystal, in VASP, 2 runs (16 atoms): 283 to 1,917 s each on 32 vCPUs (AMD EPYC).", "PBEsol relaxations along the path, in VASP, 6 runs (16 atoms): 476 to 1,808 s each on 32 vCPUs (AMD EPYC, Intel Xeon).", "PBEsol relaxation of the crystal, in VASP (2 atoms): 33 s on 16 vCPUs (AMD EPYC).", "PBEsol relaxations along the path, in VASP (2 atoms): 421 s on 16 vCPUs (AMD EPYC).", "RPBE relaxation of the crystal, in VASP, 2 runs (16 atoms): 239 to 1,910 s each on 32 vCPUs (AMD EPYC, Intel Xeon).", "RPBE relaxations along the path, in VASP, 7 runs (16 atoms): 225 to 2,207 s each on 32 vCPUs (AMD EPYC, Intel Xeon).", "RPBE relaxation of the crystal, in VASP (2 atoms): 25 s on 16 vCPUs (Intel Xeon).", "RPBE relaxations along the path, in VASP (2 atoms): 306 s on 16 vCPUs (AMD EPYC)."]}